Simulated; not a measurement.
{"formula": "Ag3InAl2Se6", "space_group": "I-4", "property": "orbital make-up of the electronic states", "method": {"name": "r²SCAN+rVV10, with Löwdin's projections of the states", "program": "our DFT code", "known_error": "In our tests on 61 crystals, our DFT code and VASP agreed within 0.05 eV on a centre and 1 point on a share nine times in ten, but another choice of orbitals often changes a share by 10 to 60% of itself, and typically moves a centre by 0.1 eV, or by 0.3 for an early metal's d and 0.7 for a metal's p."}, "notes": ["Our DFT code projects the states on free atoms' orbitals, made orthogonal by Löwdin's method, and our own script averages over energy, so counts and shares are approximate.", "A shell's centre is the mean energy of the middle 80% of its filled states, over all its element's atoms, and its marks are the means around their 10% and 90% points. Its count includes its share of the bonds, so a formally empty shell has one too.", "The shares of the highest filled and the lowest empty state are means over any states that are degenerate with them. Those within 0.3 eV can differ, since a flatter band nearby can outweigh that state.", "These states are calculated without spin–orbit coupling, which would split In 5p and Se 4p.", "The remaining notes are on the crystal's structure and ground state.", "r²SCAN+rVV10 puts Cu's and Ag's filled d levels too high, so such a compound's gap is typically 0.6 to 1.1 eV too narrow, and can close."], "caution": "Some of these results are doubtful; see the notes after them.", "structure": {"cell": {"a": 6.024, "c": 33.53}, "sites": [["Ag", "2a", 0, 0, 0], ["Ag", "2c", 0, 0.5, 0.25], ["Ag", "4e", 0, 0, 0.3365], ["Ag", "4f", 0, 0.5, 0.5792], ["In", "4e", 0, 0, 0.166], ["Al", "2b", 0, 0, 0.5], ["Al", "2d", 0, 0.5, 0.75], ["Al", "4f", 0, 0.5, 0.0804], ["Se", "8g", 0.2134, 0.2517, 0.4601], ["Se", "8g", 0.2269, 0.2609, 0.12], ["Se", "8g", 0.2319, 0.2677, 0.7902]], "relaxed_in": "r²SCAN+rVV10", "starting_structure": "a guess, made by putting other elements into another crystal's structure, and relaxing or resizing it with learned potentials"}, "values": {"filled_shells": {"Ag 4d": {"electrons_per_atom": 9.9, "centre_eV": -3.03, "lower_mark_eV": -4.1, "upper_mark_eV": -1.2}, "In 5s": {"electrons_per_atom": 1.0, "centre_eV": -6.24, "lower_mark_eV": -12.6, "upper_mark_eV": -3.2}, "In 5p": {"electrons_per_atom": 1.6, "centre_eV": null, "lower_mark_eV": null, "upper_mark_eV": -1.5}, "Al 3p": {"electrons_per_atom": 1.6, "centre_eV": null, "lower_mark_eV": null, "upper_mark_eV": -1.7}, "Se 4p": {"electrons_per_atom": 4.7, "centre_eV": -2.8, "lower_mark_eV": -5.2, "upper_mark_eV": -0.6}}, "shares_within_0.3_eV_of_the_valence_band_top_percent": {"Se 4p": 69, "Ag 4d": 26, "Al 3p": 1, "In 5p": 1, "the rest": 3}, "shares_within_0.3_eV_of_the_conduction_band_bottom_percent": {"Se 4p": 16, "In 5s": 16, "Ag 4d": 1, "the rest": 66}, "shares_of_the_highest_filled_state_percent": {"Se 4p": 72, "Ag 4d": 24, "Al 3p": 1, "the rest": 3}, "shares_of_the_lowest_empty_state_percent": {"In 5s": 16, "Se 4p": 8, "Ag 4d": 1, "the rest": 76}}, "ground_state": {"method": "r²SCAN+rVV10", "program": "our DFT code", "energy_above_hull_meV_per_atom": 1, "magnetic_order": "none"}, "notes_on_the_results": {"notes": ["Part of In 5p lies far down, among the s bands, which pull its lower mark down to −12.9 eV, and can pull its centre too, which comes out at −5.30 eV, so neither is given as a value.", "Part of Al 3p lies far down, among the s bands, which pull its lower mark down to −13.1 eV, and can pull its centre too, which comes out at −6.09 eV, so neither is given as a value.", "Energies are from the valence-band top, and states are counted down to −12 eV, or −17 for In 5s, In 5p, Al 3p and Se 4p. A shell may have gaps between its marks, so its centre is a mean and needn't be a level. Weight in a distant band can pull a mark far out, and the centre too.", "The rest of the states lies in shells that aren't named, such as most elements' outer s, or in no orbital, as between the atoms. At the conduction-band bottom it is so large that the named shells are a poor description. Most metals' empty p shells aren't projected on, so their neighbours' counts and shares take in part of that weight."]}, "run_times": {"this_property": ["Our DFT code, r²SCAN+rVV10 single point with density of states (24 atoms, 5×5×5 k-mesh, 10×10×10 k-mesh for the density of states): 3.0 min on 16 vCPUs (AMD EPYC)."]}}